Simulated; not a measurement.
{"formula": "Fr2PdBi2", "space_group": "Cmcm", "property": "orbital make-up of the electronic states", "method": {"name": "r²SCAN+rVV10, with Löwdin's projections of the states", "program": "our DFT code", "known_error": "In our tests on 61 crystals, our DFT code and VASP agreed within 0.05 eV on a centre and 1 point on a share nine times in ten, but another choice of orbitals often changes a share by 10 to 60% of itself, and typically moves a centre by 0.1 eV, or by 0.3 for an early metal's d and 0.7 for a metal's p."}, "notes": ["Our DFT code projects the states on free atoms' orbitals, made orthogonal by Löwdin's method, and our own script averages over energy, so counts and shares are approximate.", "A shell's centre is the mean energy of the middle 80% of its filled states, over all its element's atoms, and its marks are the means around their 10% and 90% points. Its count includes its share of the bonds, so a formally empty shell has one too.", "Energies are from the valence-band top, and states are counted down to −12 eV, or −17 for Bi 6s and Bi 6p. A shell may have gaps between its marks, so its centre is a mean and needn't be a level. Weight in a distant band can pull a mark far out, and the centre too.", "The shares of the highest filled and the lowest empty state are means over any states that are degenerate with them. Those within 0.3 eV can differ, since a flatter band nearby can outweigh that state.", "The rest of the states lies in shells that aren't named, such as most elements' outer s, or in no orbital, as between the atoms. Most metals' empty p shells aren't projected on, so their neighbours' counts and shares take in part of that weight.", "These states are calculated without spin–orbit coupling, which would split Bi 6p.", "The remaining notes are on the crystal's structure and ground state.", "Nearly all the compounds of Fr from which the hull is built are copies of like elements' compounds, so a missing competing phase is likelier than usual."], "caution": "The crystal's structure or ground state is in some doubt; see the notes after the results.", "structure": {"cell": {"a": 7.783, "b": 15.279, "c": 7}, "sites": [["Fr", "4c", 0, 0.1954, 0.25], ["Fr", "4c", 0, 0.6084, 0.25], ["Pd", "4a", 0, 0, 0], ["Bi", "8g", 0.19, 0.9007, 0.25]], "relaxed_in": "r²SCAN+rVV10", "starting_structure": "a guess, made by putting other elements into another crystal's structure, with its cell estimated from like compounds, by learned potentials and a fit to DFT's volumes"}, "values": {"filled_shells": {"Pd 4d": {"electrons_per_atom": 9.4, "centre_eV": -1.97, "lower_mark_eV": -3.1, "upper_mark_eV": -0.7}, "Bi 6s": {"electrons_per_atom": 1.8, "centre_eV": -10.22, "lower_mark_eV": -11.5, "upper_mark_eV": -7.2}, "Bi 6p": {"electrons_per_atom": 3.7, "centre_eV": -1.51, "lower_mark_eV": -4.1, "upper_mark_eV": -0.2}}, "shares_within_0.3_eV_of_the_valence_band_top_percent": {"Bi 6p": 67, "Pd 4d": 25, "the rest": 8}, "shares_within_0.3_eV_of_the_conduction_band_bottom_percent": {"Bi 6p": 64, "Bi 6s": 6, "Pd 4d": 4, "the rest": 26}, "shares_of_the_highest_filled_state_percent": {"Bi 6p": 82, "Pd 4d": 12, "the rest": 5}, "shares_of_the_lowest_empty_state_percent": {"Bi 6p": 51, "Bi 6s": 12, "Pd 4d": 2, "the rest": 35}}, "ground_state": {"method": "r²SCAN+rVV10", "program": "our DFT code", "energy_above_hull_meV_per_atom": 0, "magnetic_order": "none"}, "notes_on_the_results": {"notes": ["The remaining notes are on the crystal's structure and ground state.", "Spin–orbit coupling narrows the gap in r²SCAN+rVV10 little, if at all. In our tests on such compounds of Pb, Bi or Po, that gap was typically 20 to 30% narrower than HSE06's, which may itself be too wide."]}, "run_times": {"this_property": ["Our DFT code, r²SCAN+rVV10 single point with density of states (10 atoms, 100 k-points, 8×8×8 k-mesh for the density of states): 59 s on 16 vCPUs (Intel Xeon)."]}}